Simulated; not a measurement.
{"series": "Guests on Ge's site in Ge4SeS3 (P-1)", "what_changes": "the guest", "about": "These values are gathered from the members' own records, and the series may have further members that aren't given here. A pair of members is compared in the methods that have both. The methods disagree on it if two put it in opposite orders, each by more than any stated margin, and it's otherwise too close to tell if one is within that margin. Signs are counted likewise. A percentage is null where the mean size is within the margin. Agreement between methods doesn't show that they're right.", "quantities": [{"quantity": "the donor level, at which it stops being positive, in eV below the conduction-band bottom", "methods_and_checks": ["Each member is one guest atom in a supercell at one k-point, corrected for the cell's size, and usually by a larger cell in r²SCAN, which in narrow gaps has four. With VASP its structures were searched for in PBEsol and relaxed in r²SCAN, with rVV10 where that is named. The hybrids HSE06 and DD-RSH-CAM, in our DFT code, start mainly from those and from each other's, and r²SCAN's levels are set against HSE06's band edges, so the three aren't independent. Spin–orbit coupling is left out. Where an element has several sites, members may be on different ones. A value that isn't settled is left out, and the members' own records have further doubts. On 104 measured levels r²SCAN was 14% of the gap off on average, which passed our mark. It missed on 3d metals on a site and in Ge. On 105 measured levels HSE06 was 13% of the gap off on average, which passed our mark. It missed on 3d metals on a site, on interstitials and in Ge. On 98 measured levels DD-RSH-CAM was 16% of the gap off on average, which passed our mark. It missed on 3d metals on a site, on interstitials, in Ge, on single acceptors, on interstitial hydrogen and on 3d metals. The tests of the method as it's run here weren't blind: the calculation, and our rules for which values count, were refined after results on those cases had been seen, though nothing was fitted to them. In earlier blind tests against measurement, all three passed our mark on hydrogen and missed it on single donors, and r²SCAN passed it on 3d metals and missed it on single acceptors. A level in the gap is never negative, so the tally of signs says nothing here."], "members": [{"member": "Li", "note": "None was found in each method."}, {"member": "Be", "note": "None is counted, though there may be one, in r²SCAN+rVV10. It isn't settled in HSE06 and DD-RSH-CAM."}, {"member": "B", "note": "It is (+1/−1) in each method.", "r²SCAN+rVV10": 0.56, "HSE06": 0.55, "DD-RSH-CAM": 0.49}, {"member": "C", "r²SCAN+rVV10": 0.88, "HSE06": 0.86, "DD-RSH-CAM": 0.8}, {"member": "Na", "note": "None was found in each method."}, {"member": "Mg", "note": "None was found in each method."}, {"member": "Al", "r²SCAN+rVV10": 0.95, "HSE06": 0.85, "DD-RSH-CAM": 0.8}, {"member": "Si", "note": "It is (+2/0) in r²SCAN+rVV10.", "r²SCAN+rVV10": 1.61, "HSE06": 1.54, "DD-RSH-CAM": 1.47}, {"member": "P", "note": "It is (+1/−1) in each method.", "r²SCAN+rVV10": 0.62, "HSE06": 0.59, "DD-RSH-CAM": 0.54}, {"member": "K", "note": "None was found in each method."}, {"member": "Ca", "note": "None was found in each method."}, {"member": "Sc", "note": "A hydrogen-like model gives it in r²SCAN+rVV10. A spread carrier makes it less sure in DD-RSH-CAM.", "r²SCAN+rVV10": 0.03, "HSE06": 0.37, "DD-RSH-CAM": 0.32}, {"member": "Ti", "note": "It isn't settled in DD-RSH-CAM.", "r²SCAN+rVV10": 0.95, "HSE06": 0.99}, {"member": "V", "note": "None was found in DD-RSH-CAM. It isn't settled in HSE06.", "r²SCAN+rVV10": 1.56}, {"member": "Cr", "note": "It isn't settled in DD-RSH-CAM.", "r²SCAN+rVV10": 1.32, "HSE06": 1.6}, {"member": "Mn", "note": "None is counted, though there may be one, in each method."}, {"member": "Fe", "note": "None was found in r²SCAN+rVV10. None is counted, though there may be one, in HSE06. It isn't settled in DD-RSH-CAM."}, {"member": "Co", "note": "None was found in each method."}, {"member": "Ni", "note": "None was found in each method."}, {"member": "Cu", "note": "None was found in each method."}, {"member": "Ga", "r²SCAN+rVV10": 1.35, "HSE06": 1.29, "DD-RSH-CAM": 1.2}, {"member": "As", "note": "It is (+1/−1) in each method.", "r²SCAN+rVV10": 0.61, "HSE06": 0.58, "DD-RSH-CAM": 0.53}, {"member": "Sr", "note": "None was found in each method."}, {"member": "Y", "note": "A hydrogen-like model gives it in each method.", "r²SCAN+rVV10": 0.03, "HSE06": 0.03, "DD-RSH-CAM": 0.03}, {"member": "Zr", "r²SCAN+rVV10": 0.38, "HSE06": 0.29, "DD-RSH-CAM": 0.27}, {"member": "Nb", "r²SCAN+rVV10": 1.15, "HSE06": 1.15, "DD-RSH-CAM": 1.1}, {"member": "Mo", "r²SCAN+rVV10": 0.9, "HSE06": 0.86, "DD-RSH-CAM": 0.74}, {"member": "Ru", "note": "None was found in each method."}, {"member": "Rh", "r²SCAN+rVV10": 1.21, "HSE06": 1.26, "DD-RSH-CAM": 1.29}, {"member": "Pd", "note": "None was found in each method."}, {"member": "Ag", "note": "None was found in DD-RSH-CAM. None is counted, though there may be one, in r²SCAN+rVV10. It isn't settled in HSE06. It was also given starting structures that our other runs suggested, which other members may have lacked."}, {"member": "Cd", "note": "None is counted, though there may be one, in each method."}, {"member": "In", "note": "None is counted, though there may be one, in r²SCAN+rVV10.", "HSE06": 1.15, "DD-RSH-CAM": 1.07}, {"member": "Sn", "note": "None was found in each method."}, {"member": "Sb", "note": "It is (+1/−1) in each method.", "r²SCAN+rVV10": 0.44, "HSE06": 0.42, "DD-RSH-CAM": 0.38}, {"member": "Ba", "note": "None was found in each method."}, {"member": "La", "note": "A hydrogen-like model gives it in each method.", "r²SCAN+rVV10": 0.03, "HSE06": 0.03, "DD-RSH-CAM": 0.03}, {"member": "Gd", "note": "A hydrogen-like model gives it in each method. Its 4f electrons are held in the core.", "r²SCAN+rVV10": 0.03, "HSE06": 0.03, "DD-RSH-CAM": 0.03}, {"member": "Er", "note": "A hydrogen-like model gives it in each method. Its 4f electrons are held in the core.", "r²SCAN+rVV10": 0.03, "HSE06": 0.03, "DD-RSH-CAM": 0.03}, {"member": "Hf", "note": "A spread carrier makes it less sure in HSE06 and DD-RSH-CAM.", "r²SCAN+rVV10": 0.34, "HSE06": 0.42, "DD-RSH-CAM": 0.44}, {"member": "Ta", "r²SCAN+rVV10": 0.92, "HSE06": 0.89, "DD-RSH-CAM": 0.87}, {"member": "W", "r²SCAN+rVV10": 0.96, "HSE06": 0.85, "DD-RSH-CAM": 0.77}, {"member": "Re", "r²SCAN+rVV10": 1.34, "HSE06": 1.3, "DD-RSH-CAM": 1.2}, {"member": "Ir", "r²SCAN+rVV10": 1.01, "HSE06": 0.92, "DD-RSH-CAM": 0.87}, {"member": "Pt", "r²SCAN+rVV10": 1.46, "HSE06": 1.58, "DD-RSH-CAM": 1.52}, {"member": "Au", "note": "It isn't settled in r²SCAN+rVV10.", "HSE06": 1.55, "DD-RSH-CAM": 1.52}, {"member": "Pb", "note": "None was found in each method."}, {"member": "Bi", "note": "It is (+1/−1) in each method. It was also given starting structures that our other runs suggested, which other members may have lacked.", "r²SCAN+rVV10": 0.37, "HSE06": 0.34, "DD-RSH-CAM": 0.3}], "agreement": {"margin": 0.05, "all methods": {"on_each_member's_sign": {"agree": 23, "disagree": 0, "too_close_to_tell": 5}, "on_each_pair's_order": {"agree": 324, "disagree": 6, "too_close_to_tell": 44}}, "r²SCAN+rVV10 against HSE06": {"on_each_member's_sign": {"agree": 21, "disagree": 0, "too_close_to_tell": 5}, "on_each_pair's_order": {"agree": 279, "disagree": 3, "too_close_to_tell": 43}, "mean_difference": -0.00538, "mean_absolute_difference_as_percent_of_the_mean_size": 8.6, "mean_absolute_difference_in_changes_between_members_as_percent_of_their_mean_size": 17.5}, "DD-RSH-CAM against HSE06": {"on_each_member's_sign": {"agree": 22, "disagree": 0, "too_close_to_tell": 4}, "on_each_pair's_order": {"agree": 291, "disagree": 0, "too_close_to_tell": 34}, "mean_difference": -0.0431, "mean_absolute_difference_as_percent_of_the_mean_size": 6.2, "mean_absolute_difference_in_changes_between_members_as_percent_of_their_mean_size": 7.3}}}, {"quantity": "the acceptor level, at which it turns negative, in eV above the valence-band top", "methods_and_checks": ["Each member is one guest atom in a supercell at one k-point, corrected for the cell's size, and usually by a larger cell in r²SCAN, which in narrow gaps has four. With VASP its structures were searched for in PBEsol and relaxed in r²SCAN, with rVV10 where that is named. The hybrids HSE06 and DD-RSH-CAM, in our DFT code, start mainly from those and from each other's, and r²SCAN's levels are set against HSE06's band edges, so the three aren't independent. Spin–orbit coupling is left out. Where an element has several sites, members may be on different ones. A value that isn't settled is left out, and the members' own records have further doubts. On 104 measured levels r²SCAN was 14% of the gap off on average, which passed our mark. It missed on 3d metals on a site and in Ge. On 105 measured levels HSE06 was 13% of the gap off on average, which passed our mark. It missed on 3d metals on a site, on interstitials and in Ge. On 98 measured levels DD-RSH-CAM was 16% of the gap off on average, which passed our mark. It missed on 3d metals on a site, on interstitials, in Ge, on single acceptors, on interstitial hydrogen and on 3d metals. The tests of the method as it's run here weren't blind: the calculation, and our rules for which values count, were refined after results on those cases had been seen, though nothing was fitted to them. In earlier blind tests against measurement, all three passed our mark on hydrogen and missed it on single donors, and r²SCAN passed it on 3d metals and missed it on single acceptors. A level in the gap is never negative, so the tally of signs says nothing here."], "members": [{"member": "Li", "note": "A hydrogen-like model gives it in each method.", "r²SCAN+rVV10": 0.04, "HSE06": 0.04, "DD-RSH-CAM": 0.04}, {"member": "Be", "note": "It is (0/−2) in r²SCAN+rVV10. It isn't settled in HSE06 and DD-RSH-CAM.", "r²SCAN+rVV10": 1.5}, {"member": "B", "note": "It is (+1/−1) in each method.", "r²SCAN+rVV10": 1.06, "HSE06": 1.08, "DD-RSH-CAM": 1.08}, {"member": "C", "r²SCAN+rVV10": 0.94, "HSE06": 1.05, "DD-RSH-CAM": 1.03}, {"member": "Na", "note": "A hydrogen-like model gives it in each method.", "r²SCAN+rVV10": 0.04, "HSE06": 0.04, "DD-RSH-CAM": 0.04}, {"member": "Mg", "note": "None was found in each method."}, {"member": "Al", "r²SCAN+rVV10": 0.84, "HSE06": 0.82, "DD-RSH-CAM": 0.81}, {"member": "Si", "note": "None was found in HSE06 and DD-RSH-CAM. None is counted, though there may be one, in r²SCAN+rVV10."}, {"member": "P", "note": "It is (+1/−1) in each method.", "r²SCAN+rVV10": 1.0, "HSE06": 1.04, "DD-RSH-CAM": 1.04}, {"member": "K", "note": "A hydrogen-like model gives it in each method.", "r²SCAN+rVV10": 0.04, "HSE06": 0.04, "DD-RSH-CAM": 0.04}, {"member": "Ca", "note": "None was found in each method."}, {"member": "Sc", "note": "None is counted, though there may be one, in each method."}, {"member": "Ti", "note": "It is (0/−2) in r²SCAN+rVV10 and HSE06. It isn't settled in DD-RSH-CAM.", "r²SCAN+rVV10": 1.32, "HSE06": 1.48}, {"member": "V", "note": "None was found in r²SCAN+rVV10 and DD-RSH-CAM. It isn't settled in HSE06."}, {"member": "Cr", "note": "It isn't settled in DD-RSH-CAM.", "r²SCAN+rVV10": 1.25, "HSE06": 1.46}, {"member": "Mn", "note": "None is counted, though there may be one, in each method."}, {"member": "Fe", "note": "It is (0/−2) in HSE06. It isn't settled in DD-RSH-CAM.", "r²SCAN+rVV10": 1.13, "HSE06": 1.49}, {"member": "Co", "note": "It is (0/−2) in DD-RSH-CAM.", "r²SCAN+rVV10": 0.7, "HSE06": 0.95, "DD-RSH-CAM": 1.47}, {"member": "Ni", "note": "None was found in DD-RSH-CAM.", "r²SCAN+rVV10": 0.57, "HSE06": 0.6}, {"member": "Cu", "r²SCAN+rVV10": 0.25, "HSE06": 0.12, "DD-RSH-CAM": 0.32}, {"member": "Ga", "r²SCAN+rVV10": 0.54, "HSE06": 0.56, "DD-RSH-CAM": 0.57}, {"member": "As", "note": "It is (+1/−1) in each method.", "r²SCAN+rVV10": 1.01, "HSE06": 1.05, "DD-RSH-CAM": 1.04}, {"member": "Sr", "note": "None was found in each method."}, {"member": "Y", "note": "None is counted, though there may be one, in each method."}, {"member": "Zr", "note": "None is counted, though there may be one, in each method."}, {"member": "Nb", "r²SCAN+rVV10": 1.2, "HSE06": 1.34, "DD-RSH-CAM": 1.32}, {"member": "Mo", "r²SCAN+rVV10": 1.03, "HSE06": 1.17, "DD-RSH-CAM": 1.21}, {"member": "Ru", "r²SCAN+rVV10": 1.01, "HSE06": 1.17, "DD-RSH-CAM": 1.19}, {"member": "Rh", "r²SCAN+rVV10": 0.75, "HSE06": 0.82, "DD-RSH-CAM": 0.82}, {"member": "Pd", "r²SCAN+rVV10": 0.59, "HSE06": 0.68, "DD-RSH-CAM": 0.57}, {"member": "Ag", "note": "A hydrogen-like model gives it in r²SCAN+rVV10 and DD-RSH-CAM. It isn't settled in HSE06. It was also given starting structures that our other runs suggested, which other members may have lacked.", "r²SCAN+rVV10": 0.04, "DD-RSH-CAM": 0.04}, {"member": "Cd", "note": "It is (0/−2) in HSE06 and DD-RSH-CAM. None is counted, though there may be one, in r²SCAN+rVV10.", "HSE06": 1.29, "DD-RSH-CAM": 1.28}, {"member": "In", "r²SCAN+rVV10": 0.61, "HSE06": 0.63, "DD-RSH-CAM": 0.63}, {"member": "Sn", "note": "None was found in each method."}, {"member": "Sb", "note": "It is (+1/−1) in each method.", "r²SCAN+rVV10": 1.18, "HSE06": 1.21, "DD-RSH-CAM": 1.19}, {"member": "Ba", "note": "None was found in each method."}, {"member": "La", "note": "None is counted, though there may be one, in each method."}, {"member": "Ce", "note": "None is counted, though there may be one, in each method."}, {"member": "Gd", "note": "None is counted, though there may be one, in each method. Its 4f electrons are held in the core."}, {"member": "Er", "note": "None is counted, though there may be one, in each method. Its 4f electrons are held in the core."}, {"member": "Hf", "note": "None is counted, though there may be one, in each method."}, {"member": "Ta", "r²SCAN+rVV10": 1.03, "HSE06": 1.16, "DD-RSH-CAM": 1.16}, {"member": "W", "r²SCAN+rVV10": 0.93, "HSE06": 1.08, "DD-RSH-CAM": 1.09}, {"member": "Re", "r²SCAN+rVV10": 0.6, "HSE06": 0.71, "DD-RSH-CAM": 0.72}, {"member": "Ir", "r²SCAN+rVV10": 0.75, "HSE06": 0.79, "DD-RSH-CAM": 0.81}, {"member": "Pt", "note": "It is (0/−2) in each method.", "r²SCAN+rVV10": 0.74, "HSE06": 0.85, "DD-RSH-CAM": 0.86}, {"member": "Au", "note": "It rests on a trapped carrier's orbital in r²SCAN+rVV10.", "r²SCAN+rVV10": 0.36, "HSE06": 0.22, "DD-RSH-CAM": 0.2}, {"member": "Pb", "note": "None was found in each method."}, {"member": "Bi", "note": "It is (+1/−1) in each method. It was also given starting structures that our other runs suggested, which other members may have lacked.", "r²SCAN+rVV10": 1.25, "HSE06": 1.3, "DD-RSH-CAM": 1.28}], "agreement": {"margin": 0.05, "all methods": {"on_each_member's_sign": {"agree": 27, "disagree": 0, "too_close_to_tell": 4}, "on_each_pair's_order": {"agree": 382, "disagree": 16, "too_close_to_tell": 58}}, "HSE06 against r²SCAN+rVV10": {"on_each_member's_sign": {"agree": 26, "disagree": 0, "too_close_to_tell": 3}, "on_each_pair's_order": {"agree": 350, "disagree": 3, "too_close_to_tell": 53}, "mean_difference": 0.0755, "mean_absolute_difference_as_percent_of_the_mean_size": 12.2, "mean_absolute_difference_in_changes_between_members_as_percent_of_their_mean_size": 26.6}, "DD-RSH-CAM against r²SCAN+rVV10": {"on_each_member's_sign": {"agree": 22, "disagree": 0, "too_close_to_tell": 4}, "on_each_pair's_order": {"agree": 266, "disagree": 13, "too_close_to_tell": 46}, "mean_difference": 0.0785, "mean_absolute_difference_as_percent_of_the_mean_size": 13.3, "mean_absolute_difference_in_changes_between_members_as_percent_of_their_mean_size": 30.6}}}, {"quantity": "formation energy from the elements at 0 K, with the Fermi level in mid-gap, in eV", "methods_and_checks": ["The guest comes from its element at 0 K, and any atom that it replaces returns to its own, so no compound limits their chemical potentials. The Fermi level is in the middle of HSE06's gap, and each method has its own lowest charge there. The elements have r²SCAN's structures and magnetic orders in each method, but for weak moments and moves worth under 0.05 eV, and any change that r²SCAN found in a larger supercell is added in each. Unless it's noted otherwise, the r²SCAN and rev-vdW-DF2 values are VASP's, shifted by our DFT code's difference from it on single points in r²SCAN. The HSE06 value comes from the same code and supercells as its levels, with no dispersion forces. The rev-vdW-DF2 value comes from single points in VASP on r²SCAN's structures and spins, at each charge within 0.5 eV of the lowest in r²SCAN. HSE06's and rev-vdW-DF2's formation energies haven't been checked against measurements."], "members": [{"member": "Li", "r²SCAN+rVV10": -2.0, "HSE06": -1.98, "rev-vdW-DF2": -1.58}, {"member": "Be", "r²SCAN+rVV10": -0.93, "HSE06": -1.0, "rev-vdW-DF2": -0.64}, {"member": "B", "r²SCAN+rVV10": 1.08, "HSE06": 0.95, "rev-vdW-DF2": 1.17}, {"member": "C", "r²SCAN+rVV10": 3.95, "HSE06": 3.89, "rev-vdW-DF2": 3.92}, {"member": "Na", "r²SCAN+rVV10": -1.95, "HSE06": -1.79, "rev-vdW-DF2": -1.37}, {"member": "Mg", "r²SCAN+rVV10": -1.97, "HSE06": -1.91, "rev-vdW-DF2": -1.5}, {"member": "Al", "note": "The charge in mid-gap is 0 in r²SCAN+rVV10, 0 in HSE06, −1 in rev-vdW-DF2.", "r²SCAN+rVV10": -0.52, "HSE06": -0.49, "rev-vdW-DF2": -0.33}, {"member": "Si", "r²SCAN+rVV10": 0.35, "HSE06": 0.33, "rev-vdW-DF2": 0.39}, {"member": "P", "r²SCAN+rVV10": 1.09, "HSE06": 1.03, "rev-vdW-DF2": 1.14}, {"member": "K", "r²SCAN+rVV10": -2.06, "HSE06": -1.76, "rev-vdW-DF2": -1.55}, {"member": "Ca", "r²SCAN+rVV10": -3.8, "HSE06": -3.59, "rev-vdW-DF2": -3.21}, {"member": "Sc", "note": "HSE06's value rests on elemental Sc, and a hybrid is poorly suited to a metal with partly filled d bands.", "r²SCAN+rVV10": -2.98, "HSE06": -3.01, "rev-vdW-DF2": -2.46}, {"member": "Ti", "note": "HSE06's value rests on elemental Ti, and a hybrid is poorly suited to a metal with partly filled d bands.", "r²SCAN+rVV10": -1.43, "HSE06": -1.78, "rev-vdW-DF2": -0.7}, {"member": "V", "r²SCAN+rVV10": -1.1, "rev-vdW-DF2": 0.05}, {"member": "Cr", "note": "HSE06's value rests on elemental Cr, and a hybrid is poorly suited to a magnetic metal.", "r²SCAN+rVV10": -0.45, "HSE06": -0.92, "rev-vdW-DF2": 0.44}, {"member": "Mn", "note": "HSE06's value rests on elemental Mn, and a hybrid is poorly suited to a magnetic metal.", "r²SCAN+rVV10": -1.01, "HSE06": -1.72, "rev-vdW-DF2": 0.13}, {"member": "Fe", "note": "HSE06's value rests on elemental Fe, and a hybrid is poorly suited to a magnetic metal.", "r²SCAN+rVV10": 0.37, "HSE06": -0.51, "rev-vdW-DF2": 1.07}, {"member": "Co", "note": "The charge in mid-gap is −1 in r²SCAN+rVV10, 0 in HSE06, −1 in rev-vdW-DF2. HSE06's value rests on elemental Co, and a hybrid is poorly suited to a magnetic metal.", "r²SCAN+rVV10": 0.42, "HSE06": -0.51, "rev-vdW-DF2": 1.18}, {"member": "Ni", "note": "HSE06's value rests on elemental Ni, and a hybrid is poorly suited to a magnetic metal.", "r²SCAN+rVV10": 0.3, "HSE06": -0.43, "rev-vdW-DF2": 0.77}, {"member": "Cu", "r²SCAN+rVV10": 0.1, "HSE06": -0.17, "rev-vdW-DF2": 0.42}, {"member": "Ga", "r²SCAN+rVV10": -0.26, "HSE06": -0.25, "rev-vdW-DF2": -0.13}, {"member": "As", "r²SCAN+rVV10": 0.94, "HSE06": 0.92, "rev-vdW-DF2": 0.98}, {"member": "Sr", "r²SCAN+rVV10": -3.98, "HSE06": -3.73, "rev-vdW-DF2": -3.36}, {"member": "Y", "note": "HSE06's value rests on elemental Y, and a hybrid is poorly suited to a metal with partly filled d bands.", "r²SCAN+rVV10": -3.97, "HSE06": -3.91, "rev-vdW-DF2": -3.32}, {"member": "Zr", "note": "HSE06's value rests on elemental Zr, and a hybrid is poorly suited to a metal with partly filled d bands.", "r²SCAN+rVV10": -1.85, "HSE06": -1.86, "rev-vdW-DF2": -1.31}, {"member": "Nb", "note": "HSE06's value rests on elemental Nb, and a hybrid is poorly suited to a metal with partly filled d bands.", "r²SCAN+rVV10": -0.25, "HSE06": -0.41, "rev-vdW-DF2": 0.57}, {"member": "Mo", "note": "HSE06's value rests on elemental Mo, and a hybrid is poorly suited to a metal with partly filled d bands.", "r²SCAN+rVV10": 0.85, "HSE06": 0.67, "rev-vdW-DF2": 1.49}, {"member": "Ru", "note": "HSE06's value rests on elemental Ru, and a hybrid is poorly suited to a metal with partly filled d bands.", "r²SCAN+rVV10": 0.57, "HSE06": 0.06, "rev-vdW-DF2": 1.08}, {"member": "Rh", "note": "The charge in mid-gap is −1 in r²SCAN+rVV10, 0 in HSE06, −1 in rev-vdW-DF2. HSE06's value rests on elemental Rh, and a hybrid is poorly suited to a metal with partly filled d bands.", "r²SCAN+rVV10": 0.36, "HSE06": -0.09, "rev-vdW-DF2": 0.72}, {"member": "Pd", "note": "The charge in mid-gap is −1 in r²SCAN+rVV10, −1 in HSE06, −2 in rev-vdW-DF2. HSE06's value rests on elemental Pd, and a hybrid is poorly suited to a metal with partly filled d bands.", "r²SCAN+rVV10": 0.39, "HSE06": 0.11, "rev-vdW-DF2": 0.69}, {"member": "Ag", "note": "It was also given starting structures that our other runs suggested, which other members may have lacked.", "r²SCAN+rVV10": 0.18, "rev-vdW-DF2": 0.56}, {"member": "Cd", "r²SCAN+rVV10": -0.45, "HSE06": -0.38, "rev-vdW-DF2": 0.07}, {"member": "In", "r²SCAN+rVV10": -0.45, "HSE06": -0.28, "rev-vdW-DF2": -0.14}, {"member": "Sn", "r²SCAN+rVV10": -0.48, "HSE06": -0.37, "rev-vdW-DF2": -0.31}, {"member": "Sb", "r²SCAN+rVV10": 0.59, "HSE06": 0.62, "rev-vdW-DF2": 0.71}, {"member": "Ba", "r²SCAN+rVV10": -3.97, "HSE06": -3.7, "rev-vdW-DF2": -3.33}, {"member": "La", "note": "HSE06's value rests on elemental La, and a hybrid is poorly suited to a metal with partly filled d bands.", "r²SCAN+rVV10": -4.46, "HSE06": -4.35, "rev-vdW-DF2": -3.76}, {"member": "Ce", "r²SCAN+rVV10": -4.19, "rev-vdW-DF2": -3.2}, {"member": "Gd", "note": "The 4f electrons of Gd are held in the core, in the metal too, which may move all these values alike by some tenths of an eV. Its 4f electrons are held in the core.", "r²SCAN+rVV10": -4.0, "HSE06": -3.94, "rev-vdW-DF2": -3.31}, {"member": "Er", "note": "The 4f electrons of Er are held in the core, in the metal too, which may move all these values alike by some tenths of an eV. Its 4f electrons are held in the core.", "r²SCAN+rVV10": -3.77, "HSE06": -3.73, "rev-vdW-DF2": -3.12}, {"member": "Hf", "note": "HSE06's value rests on elemental Hf, and a hybrid is poorly suited to a metal with partly filled d bands.", "r²SCAN+rVV10": -1.33, "HSE06": -1.43, "rev-vdW-DF2": -0.98}, {"member": "Ta", "note": "HSE06's value rests on elemental Ta, and a hybrid is poorly suited to a metal with partly filled d bands.", "r²SCAN+rVV10": 0.56, "HSE06": 0.43, "rev-vdW-DF2": 1.17}, {"member": "W", "note": "HSE06's value rests on elemental W, and a hybrid is poorly suited to a metal with partly filled d bands.", "r²SCAN+rVV10": 1.81, "HSE06": 1.71, "rev-vdW-DF2": 2.26}, {"member": "Re", "note": "HSE06's value rests on elemental Re, and a hybrid is poorly suited to a metal with partly filled d bands.", "r²SCAN+rVV10": 1.58, "HSE06": 1.42, "rev-vdW-DF2": 2.01}, {"member": "Ir", "note": "HSE06's value rests on elemental Ir, and a hybrid is poorly suited to a metal with partly filled d bands.", "r²SCAN+rVV10": 0.89, "HSE06": 0.59, "rev-vdW-DF2": 1.31}, {"member": "Pt", "note": "The charge in mid-gap is −2 in r²SCAN+rVV10, 0 in HSE06, −2 in rev-vdW-DF2. HSE06's value rests on elemental Pt, and a hybrid is poorly suited to a metal with partly filled d bands.", "r²SCAN+rVV10": 0.67, "HSE06": 0.41, "rev-vdW-DF2": 0.9}, {"member": "Au", "r²SCAN+rVV10": 0.88, "HSE06": 0.75, "rev-vdW-DF2": 1.14}, {"member": "Pb", "r²SCAN+rVV10": -0.72, "HSE06": -0.55, "rev-vdW-DF2": -0.31}, {"member": "Bi", "note": "It was also given starting structures that our other runs suggested, which other members may have lacked.", "r²SCAN+rVV10": 0.31, "HSE06": 0.42, "rev-vdW-DF2": 0.53}], "agreement": {"margin": 0.1, "all methods": {"on_each_member's_sign": {"agree": 38, "disagree": 7, "too_close_to_tell": 4}, "on_each_pair's_order": {"agree": 991, "disagree": 78, "too_close_to_tell": 107}}, "rev-vdW-DF2 against r²SCAN+rVV10": {"on_each_member's_sign": {"agree": 43, "disagree": 3, "too_close_to_tell": 3}, "on_each_pair's_order": {"agree": 1046, "disagree": 31, "too_close_to_tell": 99}, "mean_difference": 0.47, "mean_absolute_difference_as_percent_of_the_mean_size": 31.8, "mean_absolute_difference_in_changes_between_members_as_percent_of_their_mean_size": 15.0}, "HSE06 against r²SCAN+rVV10": {"on_each_member's_sign": {"agree": 40, "disagree": 3, "too_close_to_tell": 3}, "on_each_pair's_order": {"agree": 920, "disagree": 19, "too_close_to_tell": 96}, "mean_difference": -0.114, "mean_absolute_difference_as_percent_of_the_mean_size": 14.5, "mean_absolute_difference_in_changes_between_members_as_percent_of_their_mean_size": 15.0}}}, {"quantity": "its charge with the Fermi level in mid-gap", "methods_and_checks": ["Each member is one guest atom in a supercell at one k-point, corrected for the cell's size, and usually by a larger cell in r²SCAN, which in narrow gaps has four. With VASP its structures were searched for in PBEsol and relaxed in r²SCAN, with rVV10 where that is named. The hybrids HSE06 and DD-RSH-CAM, in our DFT code, start mainly from those and from each other's, and r²SCAN's levels are set against HSE06's band edges, so the three aren't independent. Spin–orbit coupling is left out. Where an element has several sites, members may be on different ones. A value that isn't settled is left out, and the members' own records have further doubts. On 104 measured levels r²SCAN was 14% of the gap off on average, which passed our mark. It missed on 3d metals on a site and in Ge. On 105 measured levels HSE06 was 13% of the gap off on average, which passed our mark. It missed on 3d metals on a site, on interstitials and in Ge. On 98 measured levels DD-RSH-CAM was 16% of the gap off on average, which passed our mark. It missed on 3d metals on a site, on interstitials, in Ge, on single acceptors, on interstitial hydrogen and on 3d metals. The tests of the method as it's run here weren't blind: the calculation, and our rules for which values count, were refined after results on those cases had been seen, though nothing was fitted to them. In earlier blind tests against measurement, all three passed our mark on hydrogen and missed it on single donors, and r²SCAN passed it on 3d metals and missed it on single acceptors. In the tallies, a charge of 0 or two equal charges count as too close to tell."], "members": [{"member": "Li", "r²SCAN+rVV10": -1.0, "HSE06": -1.0, "DD-RSH-CAM": -1.0}, {"member": "Be", "r²SCAN+rVV10": 0.0, "HSE06": 0.0, "DD-RSH-CAM": 0.0}, {"member": "B", "r²SCAN+rVV10": 1.0, "HSE06": 1.0, "DD-RSH-CAM": 1.0}, {"member": "C", "r²SCAN+rVV10": 0.0, "HSE06": 0.0, "DD-RSH-CAM": 0.0}, {"member": "Na", "r²SCAN+rVV10": -1.0, "HSE06": -1.0, "DD-RSH-CAM": -1.0}, {"member": "Mg", "r²SCAN+rVV10": 0.0, "HSE06": 0.0, "DD-RSH-CAM": 0.0}, {"member": "Al", "r²SCAN+rVV10": 0.0, "HSE06": 0.0, "DD-RSH-CAM": 0.0}, {"member": "Si", "r²SCAN+rVV10": 0.0, "HSE06": 0.0, "DD-RSH-CAM": 0.0}, {"member": "P", "r²SCAN+rVV10": 1.0, "HSE06": 1.0, "DD-RSH-CAM": 1.0}, {"member": "K", "r²SCAN+rVV10": -1.0, "HSE06": -1.0, "DD-RSH-CAM": -1.0}, {"member": "Ca", "r²SCAN+rVV10": 0.0, "HSE06": 0.0, "DD-RSH-CAM": 0.0}, {"member": "Sc", "r²SCAN+rVV10": 1.0, "HSE06": 1.0, "DD-RSH-CAM": 1.0}, {"member": "Ti", "r²SCAN+rVV10": 0.0, "HSE06": 0.0}, {"member": "V", "r²SCAN+rVV10": 0.0, "DD-RSH-CAM": 0.0}, {"member": "Cr", "r²SCAN+rVV10": 0.0, "HSE06": 0.0}, {"member": "Mn", "r²SCAN+rVV10": 0.0, "HSE06": 0.0, "DD-RSH-CAM": 0.0}, {"member": "Fe", "r²SCAN+rVV10": 0.0, "HSE06": 0.0}, {"member": "Co", "r²SCAN+rVV10": -1.0, "HSE06": 0.0, "DD-RSH-CAM": 0.0}, {"member": "Ni", "r²SCAN+rVV10": -1.0, "HSE06": -1.0, "DD-RSH-CAM": 0.0}, {"member": "Cu", "r²SCAN+rVV10": -1.0, "HSE06": -1.0, "DD-RSH-CAM": -1.0}, {"member": "Ga", "r²SCAN+rVV10": -1.0, "HSE06": -1.0, "DD-RSH-CAM": -1.0}, {"member": "As", "r²SCAN+rVV10": 1.0, "HSE06": 1.0, "DD-RSH-CAM": 1.0}, {"member": "Sr", "r²SCAN+rVV10": 0.0, "HSE06": 0.0, "DD-RSH-CAM": 0.0}, {"member": "Y", "r²SCAN+rVV10": 1.0, "HSE06": 1.0, "DD-RSH-CAM": 1.0}, {"member": "Zr", "r²SCAN+rVV10": 1.0, "HSE06": 1.0, "DD-RSH-CAM": 1.0}, {"member": "Nb", "r²SCAN+rVV10": 0.0, "HSE06": 0.0, "DD-RSH-CAM": 0.0}, {"member": "Mo", "r²SCAN+rVV10": 0.0, "HSE06": 0.0, "DD-RSH-CAM": 1.0}, {"member": "Ru", "r²SCAN+rVV10": 0.0, "HSE06": 0.0, "DD-RSH-CAM": 0.0}, {"member": "Rh", "r²SCAN+rVV10": -1.0, "HSE06": 0.0, "DD-RSH-CAM": 0.0}, {"member": "Pd", "r²SCAN+rVV10": -1.0, "HSE06": -1.0, "DD-RSH-CAM": -1.0}, {"member": "Ag", "note": "It was also given starting structures that our other runs suggested, which other members may have lacked.", "r²SCAN+rVV10": -1.0, "DD-RSH-CAM": -1.0}, {"member": "Cd", "r²SCAN+rVV10": 0.0, "HSE06": 0.0, "DD-RSH-CAM": 0.0}, {"member": "In", "r²SCAN+rVV10": -1.0, "HSE06": -1.0, "DD-RSH-CAM": -1.0}, {"member": "Sn", "r²SCAN+rVV10": 0.0, "HSE06": 0.0, "DD-RSH-CAM": 0.0}, {"member": "Sb", "r²SCAN+rVV10": 1.0, "HSE06": 1.0, "DD-RSH-CAM": 1.0}, {"member": "Ba", "r²SCAN+rVV10": 0.0, "HSE06": 0.0, "DD-RSH-CAM": 0.0}, {"member": "La", "r²SCAN+rVV10": 1.0, "HSE06": 1.0, "DD-RSH-CAM": 1.0}, {"member": "Ce", "r²SCAN+rVV10": 1.0}, {"member": "Gd", "note": "Its 4f electrons are held in the core.", "r²SCAN+rVV10": 1.0, "HSE06": 1.0, "DD-RSH-CAM": 1.0}, {"member": "Er", "note": "Its 4f electrons are held in the core.", "r²SCAN+rVV10": 1.0, "HSE06": 1.0, "DD-RSH-CAM": 1.0}, {"member": "Hf", "r²SCAN+rVV10": 2.0, "HSE06": 2.0, "DD-RSH-CAM": 2.0}, {"member": "Ta", "r²SCAN+rVV10": 0.0, "HSE06": 0.0, "DD-RSH-CAM": 0.0}, {"member": "W", "r²SCAN+rVV10": 0.0, "HSE06": 0.0, "DD-RSH-CAM": 1.0}, {"member": "Re", "r²SCAN+rVV10": -1.0, "HSE06": -1.0, "DD-RSH-CAM": -1.0}, {"member": "Ir", "r²SCAN+rVV10": -1.0, "HSE06": -1.0, "DD-RSH-CAM": 0.0}, {"member": "Pt", "r²SCAN+rVV10": -2.0, "HSE06": 0.0, "DD-RSH-CAM": 0.0}, {"member": "Au", "r²SCAN+rVV10": -1.0, "HSE06": -1.0, "DD-RSH-CAM": -1.0}, {"member": "Pb", "r²SCAN+rVV10": 0.0, "HSE06": 0.0, "DD-RSH-CAM": 0.0}, {"member": "Bi", "note": "It was also given starting structures that our other runs suggested, which other members may have lacked.", "r²SCAN+rVV10": 1.0, "HSE06": 1.0, "DD-RSH-CAM": 1.0}], "agreement": {"all methods": {"on_each_member's_sign": {"agree": 22, "disagree": 0, "too_close_to_tell": 26}, "on_each_pair's_order": {"agree": 638, "disagree": 12, "too_close_to_tell": 472}}, "HSE06 against r²SCAN+rVV10": {"on_each_member's_sign": {"agree": 23, "disagree": 0, "too_close_to_tell": 23}, "on_each_pair's_order": {"agree": 639, "disagree": 11, "too_close_to_tell": 385}, "mean_difference": 0.087, "mean_absolute_difference_as_percent_of_the_mean_size": 14.3, "mean_absolute_difference_in_changes_between_members_as_percent_of_their_mean_size": 18.4}, "DD-RSH-CAM against r²SCAN+rVV10": {"on_each_member's_sign": {"agree": 22, "disagree": 0, "too_close_to_tell": 23}, "on_each_pair's_order": {"agree": 575, "disagree": 10, "too_close_to_tell": 405}, "mean_difference": 0.178, "mean_absolute_difference_as_percent_of_the_mean_size": 27.6, "mean_absolute_difference_in_changes_between_members_as_percent_of_their_mean_size": 33.2}}}, {"quantity": "the distance from the guest to its nearest atom at that charge, in Å", "methods_and_checks": ["It is VASP's, in the first supercell, after a search in PBEsol, and wasn't checked against measurement. Each functional relaxes from the last one's structure, and stops once it's predicted to gain under 8 meV more (16 in r²SCAN, after its first step), so distances may be a few hundredths of an Å off its own minimum, or still the last one's."], "members": [{"member": "Li", "r²SCAN+rVV10": 2.41}, {"member": "Be", "r²SCAN+rVV10": 2.02}, {"member": "B", "r²SCAN+rVV10": 1.81}, {"member": "C", "r²SCAN+rVV10": 1.74}, {"member": "Na", "r²SCAN+rVV10": 2.74}, {"member": "Mg", "r²SCAN+rVV10": 2.45}, {"member": "Al", "r²SCAN+rVV10": 2.33}, {"member": "Si", "r²SCAN+rVV10": 2.3}, {"member": "P", "r²SCAN+rVV10": 2.14}, {"member": "K", "r²SCAN+rVV10": 2.98}, {"member": "Ca", "r²SCAN+rVV10": 2.79}, {"member": "Sc", "r²SCAN+rVV10": 2.52}, {"member": "Ti", "r²SCAN+rVV10": 2.45}, {"member": "V", "r²SCAN+rVV10": 2.47}, {"member": "Cr", "r²SCAN+rVV10": 2.4}, {"member": "Mn", "r²SCAN+rVV10": 2.44}, {"member": "Fe", "r²SCAN+rVV10": 2.33}, {"member": "Co", "r²SCAN+rVV10": 2.23}, {"member": "Ni", "r²SCAN+rVV10": 2.17}, {"member": "Cu", "r²SCAN+rVV10": 2.21}, {"member": "Ga", "r²SCAN+rVV10": 2.58}, {"member": "As", "r²SCAN+rVV10": 2.28}, {"member": "Sr", "r²SCAN+rVV10": 2.92}, {"member": "Y", "r²SCAN+rVV10": 2.75}, {"member": "Zr", "r²SCAN+rVV10": 2.61}, {"member": "Nb", "r²SCAN+rVV10": 2.53}, {"member": "Mo", "r²SCAN+rVV10": 2.45}, {"member": "Ru", "r²SCAN+rVV10": 2.37}, {"member": "Rh", "r²SCAN+rVV10": 2.32}, {"member": "Pd", "r²SCAN+rVV10": 2.41}, {"member": "Ag", "note": "It was also given starting structures that our other runs suggested, which other members may have lacked.", "r²SCAN+rVV10": 2.5}, {"member": "Cd", "r²SCAN+rVV10": 2.58}, {"member": "In", "r²SCAN+rVV10": 2.74}, {"member": "Sn", "r²SCAN+rVV10": 2.62}, {"member": "Sb", "r²SCAN+rVV10": 2.5}, {"member": "Ba", "r²SCAN+rVV10": 3.01}, {"member": "La", "r²SCAN+rVV10": 2.9}, {"member": "Ce", "r²SCAN+rVV10": 2.87}, {"member": "Gd", "note": "Its 4f electrons are held in the core.", "r²SCAN+rVV10": 2.77}, {"member": "Er", "note": "Its 4f electrons are held in the core.", "r²SCAN+rVV10": 2.71}, {"member": "Hf", "r²SCAN+rVV10": 2.53}, {"member": "Ta", "r²SCAN+rVV10": 2.49}, {"member": "W", "r²SCAN+rVV10": 2.43}, {"member": "Re", "r²SCAN+rVV10": 2.35}, {"member": "Ir", "r²SCAN+rVV10": 2.34}, {"member": "Pt", "r²SCAN+rVV10": 2.34}, {"member": "Au", "r²SCAN+rVV10": 2.3}, {"member": "Pb", "r²SCAN+rVV10": 2.76}, {"member": "Bi", "note": "It was also given starting structures that our other runs suggested, which other members may have lacked.", "r²SCAN+rVV10": 2.64}]}]}